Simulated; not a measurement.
{"material": "P4₂/mnm GeO₂(110) on Fdd2 Sr₃As₄(110)", "family": "junctions of semiconductors and insulators", "design": {"substrate": "Sr3As4", "film": "GeO2", "fit": 1}, "method": "One abrupt interface between two stoichiometric slabs in vacuum, at 0 K, with the film strained to the substrate. Each crystal was relaxed beforehand in r²SCAN+rVV10 in VASP. The learned potential PET-MAD ranked its faces and endings, and with D3 chose the arrangement, and but for a ferromagnet set the film's thinning and inner displacements and each slab's far face, which DFT holds as they are. r²SCAN+rVV10 in our DFT code (PAW, 480 eV, dipole correction) relaxed up to 6 Å on each side of the interface, and the same atoms of each slab alone, for up to three pairs of endings. The values are those of the pair with the highest work of separation less what its two cuts cost in the potential. Band edges are those of the unstrained bulk crystals in HSE06, plus any spin–orbit shift from r²SCAN in VASP, lined up by the atoms' potentials in each slab's middle, and followed to the interface along any field there.", "check_against_measurements": {"summary": "The valence offsets were compared with published measurements on 103 pairs, whatever face was measured, and the conduction offsets on 40, many of them derived from measured gaps. They were 0.91 and 0.93 eV off (root mean square). Half of the valence offsets were within 0.38 eV, but 19 missed by over 1 eV, and the worst by 3.9 eV. Sorted afterwards, those with a face that is said to be made neutral by a partly filled plane, or with a warning of a field, did no better than predicting no change, and those with a gap of over 6 eV were about 1.2 eV off. The work and the dipole are unchecked. About a fifth of the library was added after this comparison: most of its magnets, ordered alloys and semimetals, every crystal of over 24 atoms, and those with Pr, Nd or a noble gas.", "properties": {"valence offset": {"bar": "missed, with a mean error in a change of 0.92 eV, against a bar of 0.35 and 1.76 for predicting no change", "least_change_taken_as_resolved": "0.95 eV"}, "conduction offset": {"bar": "missed, with a mean error in a change of 0.70 eV, against a bar of 0.35 and 1.42 for predicting no change", "least_change_taken_as_resolved": "0.95 eV"}}}, "known_limit": "An outer plane is only partly filled on Sr₃As₄(110) (which keeps As of a plane of As₂). Such a face's bare levels may be far from a real surface's, and so may the line-up where the crystals hardly bond. The comparison with measurements didn't count these among its partly filled polar planes. Our DFT code often warns that a k-mesh, which is shifted off Γ, lacks the crystal's symmetry. For 107 bulk crystals with that warning, the HSE06 gaps were within 0.1 eV of VASP's. Its effect on the slabs is untested.", "warnings": ["Nothing tests whether the two crystals would react, or whether this interface could be grown. Other faces, endings or oxygen contents can give very different values."], "caution": "Some of these results are doubtful; see the notes after them.", "substrate": {"formula": "Sr3As4", "space_group": "Fdd2", "lattice_lengths_A": [14.872, 17.891, 5.984], "face": "(110)", "cells_in_the_ending": 1, "outer_planes_before_relaxing": "As, Sr₂ at 0.9 Å, As₃ at 1.8 Å, Sr₂ at 2.8 Å", "hse06_gap_eV": 1.13, "spin_orbit_coupling_included": true, "bare_ionisation_energy_eV": 4.06, "bare_electron_affinity_eV": 2.93}, "film": {"formula": "GeO2", "space_group": "P4_2/mnm", "lattice_lengths_A": [4.4, 4.4, 2.875], "face": "(110)", "cells_in_the_ending": 1, "outer_planes_before_relaxing": "O, Ge₂O₂ at 1.2 Å, O at 2.4 Å", "hse06_gap_eV": 3.75, "spin_orbit_coupling_included": true, "bare_ionisation_energy_eV": 9.45, "bare_electron_affinity_eV": 5.7}, "fit": "4 cells of GeO₂(110) on 1 of Sr₃As₄(110), with [1-10] along [001], in 69.6 Å² and 200 atoms; the film is strained by +1.1% and −3.8% in the plane and −0.2% along its normal", "values": {"valence_offset_eV": -3.54, "conduction_offset_eV": -0.92, "work_of_separation_J_per_m2": 1.15, "shortest_distance_across_A": 2.43, "interface_dipole_eV": 1.85, "alignment": "staggered (type II), with the lower conduction edge in GeO₂ and the higher valence edge in Sr₃As₄"}, "standard_errors": {"valence_offset_eV": 0.2, "conduction_offset_eV": 0.2}, "definitions": {"valence_offset_eV": "The film's valence edge less the substrate's.", "conduction_offset_eV": "The film's conduction edge less the substrate's.", "work_of_separation_J_per_m2": "The energy to part the interface into two relaxed slabs, with the film still strained.", "shortest_distance_across_A": "The shortest distance between an atom of the substrate and one of the film.", "interface_dipole_eV": "How far joining raises the film's levels against the substrate's, from where a common vacuum level puts them.", "standard_errors": "Rough allowances for tied endings, a field in a slab or charge in r²SCAN's bands. They aren't statistical, and leave out the method's own error."}, "search": ["the learned potential PET-MAD, with D3's dispersion, relaxed 32 placings, and has a work of separation of 1.23 J/m² for this one", "Sr₃As₄ ends, before relaxing and in one cell of its face, in As, Sr₂ at 0.9 Å, As₃ at 1.8 Å, Sr₂ at 2.8 Å", "GeO₂ ends, before relaxing and in one cell of its face, in O, Ge₂O₂ at 1.2 Å, O at 2.4 Å"], "other_endings": [], "bonding": "shortest distance across 2.43 Å (O–Sr, the film's atom first); contacts within 1.17 times their covalent radii and 0.7 Å of both atoms' shortest: O–Sr 10.1 per nm² at 2.43–3.00 Å, Ge–As 2.9 per nm² at 2.57–2.74 Å, Ge–Sr 1.4 per nm² at 3.28 Å", "structure": {"cell_A": [[5.984, 0.0, 0.0], [0.0, 11.632, 0.0], [0.0, 0.0, 56.0]], "symbols": "As Sr Sr As As As Sr Sr As As As Sr Sr As As Sr Sr As As As Sr Sr As As As Sr Sr As As Sr Sr As As As Sr Sr As As As Sr Sr As As Sr Sr As As As Sr Sr As As As Sr Sr As O Ge Ge O O O O Ge Ge O O O O Ge Ge O O O O Ge Ge O O O O Ge Ge O O O O Ge Ge O O O O Ge Ge O O O O Ge Ge O O O O Ge Ge O O O O Ge Ge O O O O Ge Ge O O O O Ge Ge O O O O Ge Ge O O O O Ge Ge O O O O Ge Ge O O O O Ge Ge O O O O Ge Ge O O O O Ge Ge O O O O Ge Ge O O O O Ge Ge O O O O Ge Ge O O O O Ge Ge O O O O Ge Ge O O O O Ge Ge O O O", "substrate_atoms": 56, "positions_from_the_learned_potential_A": [[0.09, 8.87, 7.26], [1.34, 6.18, 8.11], [5.9, 0.09, 8.23], [5.95, 3.26, 8.82], [4.44, 5.22, 8.94], [1.7, 9.26, 9.04], [2.99, 2.77, 10.13], [4.56, 8.39, 9.95], [1.56, 7.59, 10.97], [4.31, 0.03, 10.8], [0.03, 1.85, 10.95], [5.82, 4.96, 11.85], [1.34, 10.7, 11.92], [5.87, 7.98, 12.76], [2.88, 4.15, 12.9], [4.34, 1.41, 13.76], [2.84, 7.19, 13.81], [3.01, 10.29, 14.68], [1.39, 0.53, 14.73], [4.5, 4.54, 14.74], [0.01, 9.51, 15.69], [1.5, 3.69, 15.69], [4.5, 2.84, 16.65], [1.39, 6.85, 16.66], [3.01, 8.72, 16.7], [2.84, 0.19, 17.58], [4.34, 5.97, 17.63], [2.88, 3.23, 18.48], [5.87, 11.03, 18.62], [1.35, 8.29, 19.47], [5.83, 2.43, 19.52], [0.01, 5.54, 20.4], [4.38, 7.41, 20.45], [1.51, 11.42, 20.45], [3.0, 4.75, 21.41], [4.5, 10.57, 21.41], [1.51, 9.72, 22.37], [4.38, 2.1, 22.38], [0.01, 3.97, 22.42], [5.83, 7.07, 23.3], [1.35, 1.22, 23.35], [5.87, 10.11, 24.2], [2.81, 6.21, 24.21], [4.33, 3.46, 25.22], [2.88, 9.37, 25.19], [2.91, 0.93, 26.23], [1.03, 2.46, 26.77], [4.45, 6.62, 25.98], [0.47, 11.46, 28.63], [1.39, 5.66, 26.87], [4.44, 5.24, 27.97], [1.97, 8.88, 28.12], [3.41, 10.89, 27.93], [4.04, 2.52, 29.11], [4.86, 8.16, 28.9], [2.5, 5.53, 29.63], [2.58, 9.77, 48.74], [5.57, 9.77, 47.32], [2.58, 11.22, 47.68], [4.46, 11.22, 47.64], [0.71, 11.22, 47.63], [2.58, 9.76, 46.29], [5.57, 9.76, 45.55], [2.58, 9.76, 44.43], [5.57, 11.22, 44.3], [1.4, 11.22, 44.37], [3.76, 11.22, 44.36], [5.57, 9.76, 43.15], [2.58, 9.76, 42.48], [5.57, 9.76, 41.26], [2.58, 11.22, 41.26], [4.41, 11.21, 41.26], [0.76, 11.22, 41.26], [2.58, 9.76, 40.05], [5.57, 9.76, 39.37], [2.58, 9.76, 38.16], [5.57, 11.22, 38.16], [1.42, 11.21, 38.16], [3.75, 11.22, 38.15], [5.57, 9.76, 36.94], [2.58, 9.76, 36.27], [5.57, 9.77, 35.07], [2.58, 11.21, 35.16], [4.4, 11.22, 35.02], [0.76, 11.22, 35.03], [2.58, 9.8, 33.87], [5.59, 9.8, 33.13], [2.58, 9.76, 32.12], [5.55, 11.21, 31.82], [1.46, 11.23, 31.69], [3.7, 11.23, 31.8], [5.57, 9.8, 30.64], [2.58, 1.04, 48.74], [5.57, 1.04, 47.32], [2.58, 2.5, 47.68], [4.46, 2.5, 47.64], [0.71, 2.5, 47.63], [2.58, 1.04, 46.29], [5.57, 1.04, 45.55], [2.58, 1.04, 44.43], [5.57, 2.49, 44.3], [1.4, 2.49, 44.37], [3.76, 2.49, 44.36], [5.57, 1.04, 43.15], [2.58, 1.04, 42.48], [5.57, 1.04, 41.26], [2.58, 2.49, 41.26], [4.41, 2.49, 41.26], [0.76, 2.5, 41.26], [2.58, 1.04, 40.05], [5.57, 1.04, 39.37], [2.58, 1.04, 38.16], [5.57, 2.49, 38.16], [1.42, 2.49, 38.16], [3.75, 2.5, 38.15], [5.57, 1.04, 36.94], [2.58, 1.04, 36.27], [5.57, 1.04, 35.07], [2.58, 2.52, 35.12], [4.4, 2.47, 35.03], [0.76, 2.47, 35.05], [2.57, 1.02, 33.89], [5.6, 1.01, 33.09], [2.56, 1.03, 32.16], [5.61, 2.49, 31.9], [1.46, 2.42, 31.71], [3.73, 2.39, 31.71], [5.55, 1.03, 30.59], [2.58, 3.95, 48.74], [5.57, 3.95, 47.32], [2.58, 5.4, 47.68], [4.46, 5.4, 47.64], [0.71, 5.41, 47.63], [2.58, 3.95, 46.29], [5.57, 3.95, 45.55], [2.58, 3.95, 44.43], [5.57, 5.4, 44.3], [1.4, 5.4, 44.37], [3.76, 5.4, 44.36], [5.57, 3.95, 43.15], [2.58, 3.95, 42.48], [5.57, 3.95, 41.26], [2.58, 5.4, 41.26], [4.41, 5.4, 41.26], [0.76, 5.41, 41.26], [2.58, 3.95, 40.05], [5.57, 3.95, 39.37], [2.58, 3.95, 38.16], [5.57, 5.4, 38.16], [1.42, 5.4, 38.16], [3.75, 5.41, 38.15], [5.57, 3.95, 36.94], [2.58, 3.95, 36.27], [5.58, 3.94, 35.05], [2.58, 5.41, 35.02], [4.4, 5.39, 35.03], [0.76, 5.4, 35.03], [2.57, 3.86, 33.81], [5.59, 3.87, 33.17], [2.6, 4.0, 31.93], [5.56, 5.39, 31.89], [1.38, 5.4, 32.11], [3.79, 5.4, 32.23], [5.5, 3.92, 30.72], [2.58, 6.86, 48.74], [5.57, 6.86, 47.32], [2.58, 8.31, 47.68], [4.46, 8.31, 47.64], [0.71, 8.31, 47.63], [2.58, 6.86, 46.29], [5.57, 6.86, 45.55], [2.58, 6.86, 44.43], [5.57, 8.31, 44.3], [1.4, 8.31, 44.37], [3.76, 8.31, 44.36], [5.57, 6.86, 43.15], [2.58, 6.86, 42.48], [5.57, 6.86, 41.26], [2.58, 8.31, 41.26], [4.41, 8.31, 41.26], [0.76, 8.31, 41.26], [2.58, 6.86, 40.05], [5.57, 6.86, 39.37], [2.58, 6.86, 38.16], [5.57, 8.31, 38.16], [1.42, 8.31, 38.16], [3.75, 8.31, 38.15], [5.57, 6.86, 36.94], [2.58, 6.86, 36.27], [5.57, 6.86, 35.06], [2.58, 8.28, 35.1], [4.4, 8.34, 35.04], [0.76, 8.34, 35.06], [2.58, 6.93, 33.81], [5.58, 6.92, 33.19], [2.61, 6.83, 31.89], [5.61, 8.32, 31.96], [1.46, 8.37, 31.8], [3.74, 8.39, 31.73], [5.58, 6.87, 30.78]], "relaxed_positions_A": [[0.09, 8.87, 7.26], [1.34, 6.18, 8.11], [5.9, 0.09, 8.23], [5.95, 3.26, 8.82], [4.44, 5.22, 8.94], [1.7, 9.26, 9.04], [2.99, 2.77, 10.13], [4.56, 8.39, 9.95], [1.56, 7.59, 10.97], [4.31, 0.03, 10.8], [0.03, 1.85, 10.95], [5.82, 4.96, 11.85], [1.34, 10.7, 11.92], [5.87, 7.98, 12.76], [2.88, 4.15, 12.9], [4.34, 1.41, 13.76], [2.84, 7.19, 13.81], [3.01, 10.29, 14.68], [1.39, 0.53, 14.73], [4.5, 4.54, 14.74], [0.01, 9.51, 15.69], [1.5, 3.69, 15.69], [4.5, 2.84, 16.65], [1.39, 6.85, 16.66], [3.01, 8.72, 16.7], [2.84, 0.19, 17.58], [4.34, 5.97, 17.63], [2.88, 3.23, 18.48], [5.87, 11.03, 18.62], [1.35, 8.29, 19.47], [5.83, 2.43, 19.52], [0.01, 5.54, 20.4], [4.38, 7.41, 20.45], [1.51, 11.42, 20.45], [3.0, 4.75, 21.41], [4.5, 10.57, 21.41], [1.51, 9.72, 22.37], [4.38, 2.1, 22.38], [0.01, 3.97, 22.42], [5.83, 7.07, 23.3], [1.35, 1.22, 23.35], [5.87, 10.11, 24.2], [2.86, 6.28, 24.21], [4.34, 3.49, 25.22], [2.88, 9.41, 25.24], [2.99, 0.87, 26.22], [1.24, 2.56, 26.82], [4.43, 6.66, 26.04], [0.36, 11.57, 28.38], [1.4, 5.73, 26.84], [4.48, 5.24, 28.04], [1.87, 8.9, 28.17], [3.29, 10.96, 28.13], [3.88, 2.49, 29.04], [4.79, 8.21, 28.87], [2.49, 5.52, 29.59], [2.58, 9.76, 48.72], [5.57, 9.76, 47.3], [2.58, 11.21, 47.65], [4.46, 11.21, 47.61], [0.7, 11.21, 47.6], [2.58, 9.75, 46.26], [5.57, 9.75, 45.52], [2.58, 9.75, 44.4], [5.57, 11.21, 44.27], [1.4, 11.21, 44.34], [3.76, 11.21, 44.34], [5.57, 9.75, 43.12], [2.58, 9.75, 42.45], [5.57, 9.75, 41.23], [2.58, 11.21, 41.23], [4.4, 11.2, 41.23], [0.75, 11.21, 41.23], [2.58, 9.75, 40.02], [5.57, 9.75, 39.35], [2.58, 9.75, 38.13], [5.57, 11.21, 38.13], [1.41, 11.2, 38.13], [3.74, 11.21, 38.13], [5.57, 9.75, 36.92], [2.58, 9.75, 36.24], [5.57, 9.76, 35.02], [2.58, 11.2, 35.11], [4.4, 11.21, 35.02], [0.76, 11.21, 35.03], [2.58, 9.78, 33.85], [5.57, 9.79, 33.12], [2.57, 9.75, 32.07], [5.54, 11.21, 31.77], [1.43, 11.21, 31.74], [3.69, 11.21, 31.8], [5.56, 9.77, 30.65], [2.58, 1.03, 48.72], [5.57, 1.03, 47.3], [2.58, 2.49, 47.65], [4.46, 2.49, 47.61], [0.7, 2.49, 47.6], [2.58, 1.03, 46.26], [5.57, 1.03, 45.52], [2.58, 1.03, 44.4], [5.57, 2.48, 44.27], [1.4, 2.48, 44.34], [3.76, 2.48, 44.34], [5.57, 1.03, 43.12], [2.58, 1.03, 42.45], [5.57, 1.03, 41.23], [2.58, 2.48, 41.23], [4.4, 2.48, 41.23], [0.75, 2.49, 41.23], [2.58, 1.03, 40.02], [5.57, 1.03, 39.35], [2.58, 1.03, 38.13], [5.57, 2.48, 38.13], [1.41, 2.48, 38.13], [3.74, 2.49, 38.13], [5.57, 1.03, 36.92], [2.58, 1.03, 36.24], [5.57, 1.03, 35.01], [2.58, 2.51, 35.08], [4.4, 2.46, 35.03], [0.76, 2.46, 35.04], [2.57, 1.02, 33.86], [5.58, 1.01, 33.07], [2.55, 1.01, 32.11], [5.59, 2.47, 31.84], [1.45, 2.42, 31.72], [3.71, 2.38, 31.7], [5.55, 1.02, 30.57], [2.58, 3.94, 48.72], [5.57, 3.94, 47.3], [2.58, 5.39, 47.65], [4.46, 5.39, 47.61], [0.7, 5.39, 47.6], [2.58, 3.94, 46.26], [5.57, 3.94, 45.52], [2.58, 3.94, 44.4], [5.57, 5.39, 44.27], [1.4, 5.39, 44.34], [3.76, 5.39, 44.34], [5.57, 3.94, 43.12], [2.58, 3.94, 42.45], [5.57, 3.94, 41.23], [2.58, 5.39, 41.23], [4.4, 5.39, 41.23], [0.75, 5.4, 41.23], [2.58, 3.94, 40.02], [5.57, 3.94, 39.35], [2.58, 3.94, 38.13], [5.57, 5.39, 38.13], [1.41, 5.39, 38.13], [3.74, 5.4, 38.13], [5.57, 3.94, 36.92], [2.58, 3.94, 36.24], [5.57, 3.93, 35.0], [2.58, 5.4, 34.97], [4.4, 5.38, 35.02], [0.76, 5.39, 35.02], [2.57, 3.87, 33.79], [5.58, 3.85, 33.14], [2.58, 4.0, 31.87], [5.55, 5.38, 31.84], [1.36, 5.38, 32.12], [3.79, 5.39, 32.21], [5.5, 3.91, 30.69], [2.58, 6.85, 48.72], [5.57, 6.85, 47.3], [2.58, 8.3, 47.65], [4.46, 8.3, 47.61], [0.7, 8.3, 47.6], [2.58, 6.85, 46.26], [5.57, 6.85, 45.52], [2.58, 6.85, 44.4], [5.57, 8.3, 44.27], [1.4, 8.3, 44.34], [3.76, 8.3, 44.34], [5.57, 6.85, 43.12], [2.58, 6.85, 42.45], [5.57, 6.85, 41.23], [2.58, 8.3, 41.23], [4.4, 8.3, 41.23], [0.75, 8.3, 41.23], [2.58, 6.85, 40.02], [5.57, 6.85, 39.35], [2.58, 6.85, 38.13], [5.57, 8.3, 38.13], [1.41, 8.3, 38.13], [3.74, 8.3, 38.13], [5.57, 6.85, 36.92], [2.58, 6.85, 36.24], [5.57, 6.85, 35.01], [2.58, 8.27, 35.06], [4.4, 8.32, 35.05], [0.76, 8.32, 35.05], [2.58, 6.91, 33.79], [5.57, 6.91, 33.17], [2.6, 6.82, 31.82], [5.59, 8.31, 31.92], [1.44, 8.35, 31.83], [3.73, 8.37, 31.74], [5.57, 6.87, 30.75]], "largest_force_eV_per_A": 0.06}, "notes_on_the_results": {"warnings": ["In r²SCAN's narrower gaps the two crystals' bands overlap, so charge that passes between them may make the offsets too small.", "The interface has rearranged, moving an atom of Sr in Sr₃As₄ by 1.3 Å. The work includes that, and another search could end elsewhere."]}, "run_times": ["structure search with the learned potential PET-MAD and D3 (200 atoms): 508 s on 16 vCPUs (Intel Xeon).", "r²SCAN+rVV10 potentials and edges of a bulk crystal in our DFT code, 2 runs (6 to 14 atoms): 4 to 22 s each on 16 vCPUs (AMD EPYC).", "HSE06 band edges of a bulk crystal in our DFT code, 2 runs (6 to 14 atoms): 5 to 25 s each on 16 vCPUs (AMD EPYC).", "r²SCAN+rVV10 relaxation of a slab in our DFT code, 3 runs (56 to 200 atoms): 126 to 679 s each on 16 vCPUs (AMD EPYC, Intel Xeon).", "r²SCAN+rVV10 single point of a slab in our DFT code, 3 runs (56 to 200 atoms): 54 to 305 s each on 16 vCPUs (AMD EPYC, Intel Xeon)."]}